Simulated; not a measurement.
{"property": "nucleation of a metal on a surface: a small cluster, flat against heaped", "metal": "Pt", "atoms": 6, "substrate": "bare θ-TaN(0001), ending in Ta", "series": ["Pt clusters on bare θ-TaN(0001), ending in Ta, by the number of atoms", "Clusters of 6 atoms on bare θ-TaN(0001), ending in Ta, by the metal", "Clusters of 6 Pt atoms, by the substrate"], "slab": "The slab was cut from the bulk crystal, with 7 atomic layers, and Ta outermost on both sides. The lowest 3 are held at the bulk's places. Its cell has 84 atoms. θ-TaN has the structure of WC, and isn't the usual hexagonal phase, ε. Barrier films are mostly cubic or amorphous.", "method": "Plane-wave PAW DFT, with a dipole correction, a 3×3 k-mesh and 0.15 eV of Gaussian smearing, from which the energies are extrapolated to none. PBEsol (cutoff 510 eV) chose the structures. r²SCAN+rVV10 (570 eV) and RPBE (510 eV) relaxed those again wherever they give a value, with no wider search. All are on r²SCAN+rVV10's lattice. In the DFT code each final energy had a search for lower electronic states with collinear spins, which doesn't try every magnetic order. There is no spin–orbit, zero-point or thermal term, and no vibrations were calculated. The free atom is in each method's lowest state, which needn't be the real atom's.", "search": "The learned potentials PET-MAD-S v1.6.0 and PET-OMat-S v1.0.0 (with D3) and a third one relaxed 490 random, grown and altered starts, and any that split or came within 4.3 Å of its periodic image was dropped. PBEsol at 450 eV on a 2×2 k-mesh shifted off Γ began to relax 21 of their low structures, and went on with 4, of which 3 had the full settings. A potential also chose some of the relaxations' steps, but every structure here ends on DFT's own forces (at most 0.06 eV/Å, or 0.08 in the other relaxed methods).", "definitions": "A cluster is heaped if an atom sits on top of others, or stands over 1.2 Å above one and clearly further from the slab, so an upright one counts. Any other is called flat, and can be tilted, puckered or even three-dimensional. Either may be a saddle. One under which a bond of the slab has parted counts apart, as reacted. Reactions, alloying and defects weren't searched for. But for their difference, the energies are of the lower of flat and heaped, and a positive binding is a gain.", "known_errors": "This method missed our own marks against measurements. In r²SCAN+rVV10, dimers' binding on metals had a median error of 47% (0.09 eV; always guessing the measured median gives 34%), too strong in 6 of 14, with the right sign in 10 of 11 changes over 0.1 eV. Lone atoms' binding, nearly all on metals, had a median error of 26% (0.53 eV; always guessing the measured median gives 15%), too strong in 21 of 26, with the right sign in 48 of 62 changes over 0.1 eV. Whether the flat cluster of six is the lower gave the observed wetting in 50 of 59 pairs, and wrongly said 'wets' in 9 and 'does not wet' in 0, while guessing that metals alone are wetted gets 50. No nitride, silica or passivated face was among these. A search of twice the effort from another seed, on 25 random pairs of this sort, ended over 0.1 eV lower for 8 of 129 structures and as much higher for 1 (by at most 1.2 eV, or 11% of that one's binding against free atoms). It found 6 forms that the first hadn't, and missed 3. With a denser mesh (and a metal one layer thicker) or a wider sheet, the binding per atom of 12 clusters of four against free atoms moved by at most 0.09 eV (2%). Heaped less flat moved by at most 0.11 eV (10% of its mean size), but for one case whose new search missed the lowest heap, by 2.0 eV.", "doubts": ["Some of these results are doubtful; see the notes after them."], "energies_eV": {"heaped less flat, for the whole cluster (positive if flat is lower)": {"PBEsol": 2.47, "r²SCAN+rVV10": 2.54, "RPBE": 2.1}, "binding per atom, against lone adatoms": {"PBEsol": -0.06, "r²SCAN+rVV10": -0.09, "RPBE": -0.26}, "binding of the last atom, against a lone adatom": {"PBEsol": -0.33, "r²SCAN+rVV10": -0.55, "RPBE": -0.95}, "energy per atom over the bulk metal": {"PBEsol": -1.26, "r²SCAN+rVV10": -1.31, "RPBE": -1.41}, "binding per atom, against free atoms": {"PBEsol": 7.67, "r²SCAN+rVV10": 7.42, "RPBE": 6.24}, "binding against two clusters, of 4 and 2 atoms": {"PBEsol": -0.21, "r²SCAN+rVV10": -0.4, "RPBE": -0.86}, "binding against two clusters, of 3 and 3 atoms": {"PBEsol": -0.25, "r²SCAN+rVV10": -0.43, "RPBE": -0.89}}, "agreement_on_the_sign": {"heaped less flat, for the whole cluster (positive if flat is lower)": "all 3 methods agree", "binding per atom, against lone adatoms": "all 3 methods agree"}, "structures_in_PBEsol": {"surface_cell_ang": [[10.15, 0.0], [-5.07, 8.79]], "flat": {"shape": "planar", "raised_atoms": 0, "distances_between_neighbours_ang": [2.82, 2.82, 2.82, 2.82, 2.82, 2.82, 2.93, 2.93, 2.93], "each_atom's_nearest_in_the_slab_ang": ["Ta 2.54, Ta 2.54, Ta 2.65", "Ta 2.54, Ta 2.54, Ta 2.65", "Ta 2.61, Ta 2.64, Ta 2.64", "Ta 2.54, Ta 2.54, Ta 2.65", "Ta 2.61, Ta 2.64, Ta 2.64", "Ta 2.62, Ta 2.64, Ta 2.64"], "heights_over_the_clean_slab's_highest_atom_but_H_ang": [1.93, 1.93, 2.02, 1.93, 2.02, 2.02], "largest_move_of_a_slab_atom_but_H_ang": 0.06, "bader_charge_e": -4.52, "atoms'_Hirshfeld_moments_muB": [0.0, 0.0, 0.0, 0.0, 0.0, 0.0], "moment_of_the_cell_muB": 0.0, "work_function_eV": 4.3, "binding_within_the_cluster_lifted_off_and_frozen_eV": 17.51, "binding_of_that_frozen_cluster_to_the_slab_eV": 28.52, "distance_to_its_periodic_image_ang": 5.2, "atoms_from_its_middle_ang": ["Pt 3.25 0.00 -0.04", "Pt -1.63 -2.82 -0.04", "Pt -1.69 0.00 0.04", "Pt -1.62 2.81 -0.04", "Pt 0.85 -1.46 0.04", "Pt 0.85 1.47 0.04"], "nearest_slab_atoms_ang": ["Ta 0.03 2.98 -1.96", "Ta 2.57 1.52 -1.96", "Ta 0.03 -2.98 -1.96", "Ta -2.60 -1.46 -1.96", "Ta -2.60 1.46 -1.96", "Ta 2.57 -1.52 -1.96", "Ta 0.00 0.00 -1.95", "Ta -2.54 -4.41 -1.96", "Ta -2.54 4.40 -1.95", "Ta 5.09 0.00 -1.95", "N -1.70 -2.95 -3.42", "N -1.70 2.95 -3.42", "N 3.40 0.00 -3.42"]}, "heaped": {"shape": "three-dimensional", "raised_atoms": 1, "distances_between_neighbours_ang": [2.59, 2.6, 2.6, 2.87, 2.87, 2.9, 2.93, 2.93, 3.04, 3.04], "each_atom's_nearest_in_the_slab_ang": ["Ta 2.61, Ta 2.61, Ta 2.66", "Ta 3.91", "Ta 2.57, Ta 2.60, Ta 2.62", "Ta 2.56, Ta 2.56, Ta 2.61", "Ta 2.57, Ta 2.60, Ta 2.62", "Ta 2.56, Ta 2.56, Ta 2.61"], "heights_over_the_clean_slab's_highest_atom_but_H_ang": [1.99, 3.92, 1.97, 1.93, 1.97, 1.93], "largest_move_of_a_slab_atom_but_H_ang": 0.07, "bader_charge_e": -4.05, "atoms'_Hirshfeld_moments_muB": [0.0, 0.0, 0.0, 0.0, 0.0, 0.0], "moment_of_the_cell_muB": 0.0, "work_function_eV": 4.65, "binding_within_the_cluster_lifted_off_and_frozen_eV": 17.63, "binding_of_that_frozen_cluster_to_the_slab_eV": 25.92, "distance_to_its_periodic_image_ang": 5.1, "atoms_from_its_middle_ang": ["Pt -1.21 0.00 -0.29", "Pt 0.52 0.00 1.63", "Pt 1.45 -1.45 -0.31", "Pt -1.11 -2.87 -0.36", "Pt 1.45 1.45 -0.31", "Pt -1.11 2.87 -0.36"], "nearest_slab_atoms_ang": ["Ta 0.59 2.96 -2.27", "Ta 0.59 -2.96 -2.27", "Ta -2.05 1.47 -2.29", "Ta -2.05 -1.47 -2.29", "Ta 3.13 -1.48 -2.26", "Ta 3.13 1.47 -2.26", "Ta 0.55 0.00 -2.28", "Ta -1.98 4.44 -2.25", "Ta -1.98 -4.44 -2.25", "N -1.14 2.95 -3.72", "N -1.14 -2.95 -3.72"]}}, "lone_adatom": {"binding_against_the_free_atom_eV": {"PBEsol": 7.73, "r²SCAN+rVV10": 7.51, "RPBE": 6.49}, "in_PBEsol": {"each_atom's_nearest_in_the_slab_ang": ["Ta 2.56, Ta 2.56, Ta 2.56"], "heights_over_the_clean_slab's_highest_atom_but_H_ang": [1.9], "largest_move_of_a_slab_atom_but_H_ang": 0.04, "bader_charge_e": -0.9, "atoms'_Hirshfeld_moments_muB": [0.0], "moment_of_the_cell_muB": 0.0, "work_function_eV": 4.74}}, "free_atom's_unpaired_electrons": {"PBEsol": 2.0, "r²SCAN+rVV10": 2.0, "RPBE": 2.0}, "bulk_metal_cohesive_energy_eV": {"PBEsol": 6.41, "r²SCAN+rVV10": 6.11, "RPBE": 4.83}, "clean_slab_in_PBEsol": {"work_function_eV": 5.13}, "other_runs": "Those of the lone adatom, the clean slab and the other references are in this pair's record of two atoms, and each smaller cluster's in its own.", "notes_on_the_results": {"doubts": ["With 6 Pt a learned potential gave a lower structure that came too near its periodic image, such as an endless chain, so a larger cell may hold a lower and longer shape.", "The program questioned the state or energy of the flat cluster of 5 in r²SCAN+rVV10 (unconfirmed_state), the heaped cluster of 5 in r²SCAN+rVV10 (unconfirmed_state), the flat cluster in r²SCAN+rVV10 (unconfirmed_state), the heaped cluster in r²SCAN+rVV10 (unconfirmed_state), the free atom in PBEsol (fractionally_occupied_shell) and the clean slab in r²SCAN+rVV10 (lower_energy_magnetic_state, unconfirmed_state).", "The clean slab is magnetic in r²SCAN+rVV10, which may be an artefact, and the energies there include whatever of that magnetism the metal quenches."]}, "run_times": ["relaxations with a learned potential, and not DFT, 5 runs (90 atoms): 1 to 19 s each on one shared H100.", "search for a cluster's structures on the learned potential PET-MAD-S v1.6.0 (90 atoms): 409 s on 8 vCPUs (Intel Xeon).", "search for a cluster's structures on the learned potential PET-OMat-S v1.0.0 (90 atoms): 262 s on 8 vCPUs (Intel Xeon).", "PBEsol points of a first look at a cluster, in the DFT code, 9 runs (90 atoms): 111 to 295 s each on 8 vCPUs (AMD EPYC, AMD EPYC 9755, Intel Xeon).", "PBEsol points of a first look at a cluster (first steps chosen on PET-OMat-S v1.0.0, corrected to them), in the DFT code, 7 runs (90 atoms): 169 to 558 s each on 8 vCPUs (AMD EPYC, AMD EPYC 9755, Intel Xeon).", "PBEsol points of a first look at a cluster (first steps chosen on PET-MAD-S v1.6.0, corrected to them), in the DFT code, 5 runs (90 atoms): 126 to 573 s each on 8 vCPUs (AMD EPYC, Intel Xeon).", "PBEsol points that relax a cluster, with the search for lower states (first steps chosen on PET-MAD-S v1.6.0, corrected to them), in the DFT code (90 atoms): 668 s on 16 vCPUs (Intel Xeon).", "PBEsol points that relax a cluster, with the search for lower states, in the DFT code, 2 runs (90 atoms): 812 to 1,241 s each on 16 vCPUs (AMD EPYC, AMD EPYC 9755).", "r²SCAN+rVV10 points that relax a cluster, with the search for lower states (first steps chosen on PET-MAD-S v1.6.0, corrected to them), in the DFT code (90 atoms): 4,949 s on 16 vCPUs (AMD EPYC).", "RPBE points that relax a cluster, with the search for lower states (first steps chosen on PET-MAD-S v1.6.0, corrected to them), in the DFT code (90 atoms): 983 s on 16 vCPUs (Intel Xeon).", "PBEsol single points of a cluster lifted off its slab, with the search for lower states, in the DFT code, 2 runs (6 atoms): 106 to 115 s each on 8 vCPUs (AMD EPYC 9755, Intel Xeon).", "r²SCAN+rVV10 points that relax a cluster, with the search for lower states, in the DFT code (90 atoms): 4,359 s on 16 vCPUs (AMD EPYC).", "RPBE points that relax a cluster, with the search for lower states, in the DFT code (90 atoms): 1,109 s on 16 vCPUs (AMD EPYC)."]}